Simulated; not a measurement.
{"material": "R-3 SbI₃(0001) on Pmn2₁ Cu₂CdSiS₄(010)", "family": "junctions of semiconductors and insulators", "design": {"substrate": "Cu2CdSiS4", "film": "SbI3", "fit": 1}, "method": "One abrupt interface between two stoichiometric slabs in vacuum, at 0 K, with the film strained to the substrate. Indices are on the axes of each space group's standard setting. Each crystal was relaxed beforehand in r²SCAN+rVV10 in VASP. The learned potential PET-MAD ranked its faces and endings, and with D3 chose the arrangement, and but for magnetic metals and some other magnets set the film's thinning and inner displacements and each slab's far face, which DFT holds as they are. r²SCAN+rVV10 in our DFT code (PAW, 480 eV, dipole correction) relaxed up to 6 Å on each side of the interface, and the same atoms of each slab alone, for up to three pairs of endings. The values are those of the pair with the highest work of separation less the cost of its two cuts, which is the potential's less what the bare slabs gain in DFT. Band edges are those of the unstrained bulk crystals in HSE06, plus any spin–orbit shift from r²SCAN in VASP, lined up by the atoms' potentials in each slab's middle, and followed to the interface along any field there.", "check_against_measurements": {"summary": "The valence offsets were compared with published measurements on 103 pairs, whatever face was measured, and the conduction offsets on 40, many of them derived from measured gaps. They were 0.91 and 0.93 eV off (root mean square). Half of the valence offsets were within 0.38 eV, but 19 missed by over 1 eV, and the worst by 3.9 eV. Sorted afterwards, those with a face that is said to be made neutral by a partly filled plane, or with a warning of a field, did no better than predicting no change, and those with a gap of over 6 eV were about 1.2 eV off. The work and the dipole are unchecked. About a fifth of the library was added after this comparison: most of its magnets, ordered alloys and semimetals, every crystal of over 24 atoms, and those with Pr, Nd or a noble gas.", "properties": {"valence offset": {"bar": "missed, with a mean error in a change of 0.92 eV, against a bar of 0.35 and 1.76 for predicting no change", "least_change_taken_as_resolved": "0.95 eV"}, "conduction offset": {"bar": "missed, with a mean error in a change of 0.70 eV, against a bar of 0.35 and 1.42 for predicting no change", "least_change_taken_as_resolved": "0.95 eV"}}}, "known_limit": "Our DFT code often warns that a k-mesh, which is shifted off Γ, lacks the crystal's symmetry. For 107 bulk crystals with that warning, the HSE06 gaps were within 0.1 eV of VASP's. Its effect on the slabs is untested.", "warnings": ["Nothing tests how far the two crystals would react in time, or whether this interface could be grown. Other faces, endings or oxygen contents can give very different values."], "substrate": {"formula": "Cu2CdSiS4", "space_group": "Pmn2_1", "lattice_lengths_A": [7.579, 6.415, 6.223], "face": "(010)", "cells_in_the_ending": 1, "outer_planes_before_relaxing": "Cu₂S₂, SiS at 0.9 Å, CdS at 1.2 Å", "on_the_relaxed_bare_face": "each element's outermost atom lies at a depth of 0.0 Å for S, 0.7 Å for Cu, 1.0 Å for Si and 1.2 Å for Cd", "hse06_gap_eV": 2.36, "r2scan_rvv10_gap_without_spin_orbit_coupling_eV": 1.44, "spin_orbit_coupling_included": true, "bare_ionisation_energy_eV": 5.95, "bare_electron_affinity_eV": 3.59}, "film": {"formula": "SbI3", "space_group": "R-3", "lattice_lengths_A": [7.431, 7.431, 20.74], "face": "(0001)", "cells_in_the_ending": 1, "outer_planes_before_relaxing": "I₃, Sb₂ at 1.8 Å", "on_the_relaxed_bare_face": "each element's outermost atom lies at a depth of 0.0 Å for I and 1.8 Å for Sb", "note": "The lattice lengths are the unstrained crystal's, and the bare levels the strained film's.", "hse06_gap_eV": 2.19, "r2scan_rvv10_gap_without_spin_orbit_coupling_eV": 2.27, "spin_orbit_coupling_included": true, "bare_ionisation_energy_eV": 6.24, "bare_electron_affinity_eV": 4.05}, "fit": "2 cells of SbI₃(0001) on 2 of Cu₂CdSiS₄(010), with [1-210] along [100], in 94.3 Å² and 176 atoms; the film is strained by +2.0% and −3.3% in the plane and +0.7% along its normal", "values": {"valence_offset_eV": -0.37, "conduction_offset_eV": -0.54, "work_of_separation_J_per_m2": 0.24, "shortest_distance_across_A": 3.55, "interface_dipole_eV": -0.08, "alignment": "staggered (type II), with the lower conduction edge in SbI₃ and the higher valence edge in Cu₂CdSiS₄"}, "standard_errors": {}, "definitions": {"valence_offset_eV": "The film's valence edge less the substrate's.", "conduction_offset_eV": "The film's conduction edge less the substrate's.", "work_of_separation_J_per_m2": "The energy to part the interface into two relaxed slabs, with the film still strained.", "shortest_distance_across_A": "The shortest distance between an atom of the substrate and one of the film.", "interface_dipole_eV": "How far joining raises the film's levels against the substrate's, from where a common vacuum level puts them."}, "search": ["the learned potential PET-MAD, with D3's dispersion, relaxed 32 placings, and has a work of separation of 0.23 J/m² for this one", "Cu₂CdSiS₄ ends, before relaxing and in one cell of its face, in Cu₂S₂, SiS at 0.9 Å, CdS at 1.2 Å", "SbI₃ ends, before relaxing and in one cell of its face, in I₃, Sb₂ at 1.8 Å"], "other_endings": [], "bonding": "shortest distance across 3.55 Å (I–S, the film's atom first); contacts within 1.17 times their covalent radii and 0.7 Å of both atoms' shortest: none", "structure": {"cell_A": [[0.0, 7.579, 0.0], [-12.447, 0.0, 0.0], [0.0, 0.0, 57.6]], "symbols": "S S Cu Cu S Si Cd S S Cd Si S Cu Cu S S S S Cu Cu S Si Cd S S Cd Si S Cu Cu S S S S Cu Cu S Si Cd S S Cd Si S Cu Cu S S S S Cu Cu S Si Cd S S Cd Si S Cu Cu S S S S Cu Cu S Si Cd S S Cd Si S Cu Cu S S S S Cu Cu S Si Cd S S Cd Si S Cu Cu S S S S Cu Cu S Si Cd S S Cd Si S Cu Cu S S S S Cu Cu S Si Cd S S Cd Si S Cu Cu S S I I I Sb Sb I I I I I I Sb Sb I I I I I I Sb Sb I I I I I I Sb Sb I I I I I I Sb Sb I I I I I I Sb Sb I I I", "substrate_atoms": 128, "positions_from_the_learned_potential_A": [[-5.41, 1.71, 6.81], [-5.4, 5.88, 6.81], [-3.33, 1.84, 7.55], [-3.33, 5.73, 7.56], [-2.08, 7.58, 7.56], [-6.16, 0.0, 7.83], [-6.11, 3.8, 8.06], [-2.46, 3.79, 8.22], [-5.64, 0.0, 9.94], [-3.09, 0.0, 9.97], [-3.07, 3.79, 10.28], [-5.2, 3.79, 10.44], [-12.44, 1.86, 11.13], [-12.44, 5.73, 11.12], [-2.26, 2.07, 11.26], [-2.26, 5.52, 11.25], [-5.38, 1.7, 13.28], [-5.38, 5.88, 13.28], [-3.11, 1.91, 13.39], [-3.11, 5.67, 13.39], [-2.09, 0.0, 14.12], [-6.18, 0.0, 14.3], [-6.2, 3.79, 14.49], [-2.52, 3.79, 14.56], [-5.63, 0.0, 16.37], [-3.09, 0.0, 16.44], [-3.07, 3.79, 16.63], [-5.2, 3.79, 16.81], [-0.0, 1.88, 17.55], [-0.0, 5.7, 17.55], [-2.27, 2.09, 17.65], [-2.27, 5.49, 17.65], [-5.38, 1.7, 19.69], [-5.38, 5.88, 19.69], [-3.11, 1.91, 19.8], [-3.11, 5.67, 19.8], [-2.09, 0.0, 20.53], [-6.18, 0.0, 20.72], [-6.2, 3.79, 20.9], [-2.52, 3.79, 20.98], [-5.63, 0.0, 22.79], [-3.09, 0.0, 22.86], [-3.07, 3.79, 23.04], [-5.2, 3.79, 23.23], [-0.0, 1.88, 23.96], [-0.0, 5.7, 23.96], [-2.27, 2.09, 24.07], [-2.27, 5.49, 24.07], [-5.38, 1.72, 26.09], [-5.38, 5.86, 26.1], [-3.11, 1.92, 26.22], [-3.1, 5.65, 26.22], [-2.09, 7.58, 26.92], [-6.18, 0.0, 27.08], [-6.22, 3.79, 27.37], [-2.52, 3.79, 27.38], [-5.57, 0.0, 29.14], [-3.0, 0.03, 29.3], [-3.04, 3.8, 29.48], [-5.19, 3.78, 29.75], [-0.19, 1.95, 29.84], [-0.2, 5.64, 29.85], [-2.28, 2.11, 30.53], [-2.31, 5.51, 30.51], [-11.63, 1.71, 6.81], [-11.63, 5.88, 6.81], [-9.55, 1.84, 7.55], [-9.55, 5.73, 7.56], [-8.31, 7.58, 7.56], [-12.38, 0.0, 7.83], [-12.33, 3.8, 8.06], [-8.68, 3.79, 8.22], [-11.86, 0.0, 9.94], [-9.31, 0.0, 9.97], [-9.29, 3.79, 10.28], [-11.42, 3.79, 10.44], [-6.21, 1.86, 11.13], [-6.21, 5.73, 11.12], [-8.49, 2.07, 11.26], [-8.49, 5.52, 11.25], [-11.61, 1.7, 13.28], [-11.61, 5.88, 13.28], [-9.34, 1.91, 13.39], [-9.34, 5.67, 13.39], [-8.31, 0.0, 14.12], [-12.4, 0.0, 14.3], [-12.43, 3.79, 14.49], [-8.74, 3.79, 14.56], [-11.85, 0.0, 16.37], [-9.32, 0.0, 16.44], [-9.29, 3.79, 16.63], [-11.43, 3.79, 16.81], [-6.23, 1.88, 17.55], [-6.23, 5.7, 17.55], [-8.49, 2.09, 17.65], [-8.49, 5.49, 17.65], [-11.61, 1.7, 19.69], [-11.61, 5.88, 19.69], [-9.34, 1.91, 19.8], [-9.34, 5.67, 19.8], [-8.31, 0.0, 20.53], [-12.4, 0.0, 20.72], [-12.43, 3.79, 20.9], [-8.74, 3.79, 20.98], [-11.85, 0.0, 22.79], [-9.32, 0.0, 22.86], [-9.29, 3.79, 23.04], [-11.43, 3.79, 23.23], [-6.23, 1.88, 23.96], [-6.23, 5.7, 23.96], [-8.49, 2.09, 24.07], [-8.49, 5.49, 24.07], [-11.61, 1.72, 26.1], [-11.61, 5.86, 26.1], [-9.34, 1.92, 26.22], [-9.33, 5.66, 26.21], [-8.31, 0.0, 26.91], [-12.41, 0.0, 27.09], [-12.42, 3.79, 27.39], [-8.76, 3.79, 27.37], [-11.81, 0.0, 29.15], [-9.25, 0.02, 29.28], [-9.26, 3.81, 29.48], [-11.4, 3.8, 29.79], [-6.41, 1.93, 29.85], [-6.4, 5.63, 29.82], [-8.51, 2.1, 30.49], [-8.5, 5.52, 30.48], [-2.49, 2.87, 50.79], [-0.44, 6.75, 50.78], [-10.78, 2.93, 50.79], [-0.39, 1.63, 49.03], [-4.59, 1.62, 49.0], [-2.51, 0.38, 47.23], [-10.78, 0.29, 47.25], [-0.43, 4.1, 47.25], [-4.58, 6.54, 43.92], [-2.52, 2.85, 43.9], [-0.43, 6.58, 43.9], [-2.5, 5.31, 42.15], [-0.46, 1.5, 42.09], [-10.83, 0.27, 40.33], [-0.44, 3.96, 40.35], [-2.52, 0.22, 40.35], [-0.44, 6.43, 37.05], [-4.63, 6.51, 36.97], [-2.54, 2.7, 37.03], [-4.56, 1.41, 35.23], [-2.53, 5.18, 35.24], [-0.42, 3.92, 33.48], [-2.44, 0.08, 33.54], [-4.59, 3.89, 33.46], [-8.71, 6.66, 50.79], [-6.66, 2.96, 50.78], [-4.56, 6.72, 50.79], [-6.62, 5.42, 49.03], [-10.82, 5.41, 49.0], [-8.73, 4.17, 47.23], [-4.55, 4.08, 47.25], [-6.66, 0.31, 47.25], [-10.8, 2.75, 43.92], [-8.74, 6.64, 43.9], [-6.65, 2.8, 43.9], [-8.72, 1.52, 42.15], [-6.68, 5.29, 42.09], [-4.6, 4.06, 40.33], [-6.66, 0.17, 40.35], [-8.75, 4.01, 40.35], [-6.68, 2.6, 37.02], [-10.83, 2.71, 36.97], [-8.74, 6.5, 37.02], [-10.79, 5.21, 35.26], [-8.77, 1.39, 35.2], [-6.63, 0.19, 33.35], [-8.67, 3.9, 33.61], [-10.79, 0.06, 33.34]], "relaxed_positions_A": [[-5.41, 1.71, 6.81], [-5.4, 5.88, 6.81], [-3.33, 1.84, 7.55], [-3.33, 5.73, 7.56], [-2.08, 7.58, 7.56], [-6.16, 0.0, 7.83], [-6.11, 3.8, 8.06], [-2.46, 3.79, 8.22], [-5.64, 0.0, 9.94], [-3.09, 0.0, 9.97], [-3.07, 3.79, 10.28], [-5.2, 3.79, 10.44], [-12.44, 1.86, 11.13], [-12.44, 5.73, 11.12], [-2.26, 2.07, 11.26], [-2.26, 5.52, 11.25], [-5.38, 1.7, 13.28], [-5.38, 5.88, 13.28], [-3.11, 1.91, 13.39], [-3.11, 5.67, 13.39], [-2.09, 0.0, 14.12], [-6.18, 0.0, 14.3], [-6.2, 3.79, 14.49], [-2.52, 3.79, 14.56], [-5.63, 0.0, 16.37], [-3.09, 0.0, 16.44], [-3.07, 3.79, 16.63], [-5.2, 3.79, 16.81], [-0.0, 1.88, 17.55], [-0.0, 5.7, 17.55], [-2.27, 2.09, 17.65], [-2.27, 5.49, 17.65], [-5.38, 1.7, 19.69], [-5.38, 5.88, 19.69], [-3.11, 1.91, 19.8], [-3.11, 5.67, 19.8], [-2.09, 0.0, 20.53], [-6.18, 0.0, 20.72], [-6.2, 3.79, 20.9], [-2.52, 3.79, 20.98], [-5.63, 0.0, 22.79], [-3.09, 0.0, 22.86], [-3.07, 3.79, 23.04], [-5.2, 3.79, 23.23], [-0.0, 1.88, 23.96], [-0.0, 5.7, 23.96], [-2.27, 2.09, 24.07], [-2.27, 5.49, 24.07], [-5.38, 1.72, 26.1], [-5.38, 5.86, 26.1], [-3.11, 1.92, 26.22], [-3.11, 5.67, 26.22], [-2.09, 7.58, 26.93], [-6.18, 0.0, 27.09], [-6.22, 3.79, 27.35], [-2.53, 3.79, 27.38], [-5.57, 0.0, 29.16], [-3.02, 0.02, 29.3], [-3.03, 3.8, 29.47], [-5.19, 3.78, 29.73], [-0.18, 1.96, 29.87], [-0.19, 5.63, 29.88], [-2.29, 2.11, 30.52], [-2.31, 5.5, 30.51], [-11.63, 1.71, 6.81], [-11.63, 5.88, 6.81], [-9.55, 1.84, 7.55], [-9.55, 5.73, 7.56], [-8.31, 7.58, 7.56], [-12.38, 0.0, 7.83], [-12.33, 3.8, 8.06], [-8.68, 3.79, 8.22], [-11.86, 0.0, 9.94], [-9.31, 0.0, 9.97], [-9.29, 3.79, 10.28], [-11.42, 3.79, 10.44], [-6.21, 1.86, 11.13], [-6.21, 5.73, 11.12], [-8.49, 2.07, 11.26], [-8.49, 5.52, 11.25], [-11.61, 1.7, 13.28], [-11.61, 5.88, 13.28], [-9.34, 1.91, 13.39], [-9.34, 5.67, 13.39], [-8.31, 0.0, 14.12], [-12.4, 0.0, 14.3], [-12.43, 3.79, 14.49], [-8.74, 3.79, 14.56], [-11.85, 0.0, 16.37], [-9.32, 0.0, 16.44], [-9.29, 3.79, 16.63], [-11.43, 3.79, 16.81], [-6.23, 1.88, 17.55], [-6.23, 5.7, 17.55], [-8.49, 2.09, 17.65], [-8.49, 5.49, 17.65], [-11.61, 1.7, 19.69], [-11.61, 5.88, 19.69], [-9.34, 1.91, 19.8], [-9.34, 5.67, 19.8], [-8.31, 0.0, 20.53], [-12.4, 0.0, 20.72], [-12.43, 3.79, 20.9], [-8.74, 3.79, 20.98], [-11.85, 0.0, 22.79], [-9.32, 0.0, 22.86], [-9.29, 3.79, 23.04], [-11.43, 3.79, 23.23], [-6.23, 1.88, 23.96], [-6.23, 5.7, 23.96], [-8.49, 2.09, 24.07], [-8.49, 5.49, 24.07], [-11.61, 1.72, 26.11], [-11.61, 5.87, 26.11], [-9.34, 1.92, 26.21], [-9.34, 5.67, 26.21], [-8.31, 0.0, 26.92], [-12.41, 0.0, 27.1], [-12.43, 3.79, 27.38], [-8.76, 3.8, 27.37], [-11.81, 0.01, 29.17], [-9.26, 0.02, 29.27], [-9.25, 3.8, 29.47], [-11.41, 3.8, 29.77], [-6.4, 1.94, 29.88], [-6.39, 5.63, 29.84], [-8.52, 2.09, 30.49], [-8.51, 5.52, 30.48], [-2.49, 2.87, 50.84], [-0.44, 6.75, 50.83], [-10.79, 2.93, 50.84], [-0.4, 1.63, 49.08], [-4.6, 1.62, 49.05], [-2.51, 0.38, 47.28], [-10.78, 0.29, 47.3], [-0.44, 4.11, 47.3], [-4.58, 6.54, 43.97], [-2.52, 2.85, 43.95], [-0.44, 6.59, 43.95], [-2.5, 5.31, 42.21], [-0.46, 1.5, 42.14], [-10.83, 0.27, 40.38], [-0.44, 3.96, 40.4], [-2.53, 0.22, 40.4], [-0.45, 6.42, 37.08], [-4.63, 6.5, 37.0], [-2.54, 2.69, 37.05], [-4.55, 1.4, 35.26], [-2.53, 5.18, 35.25], [-0.42, 3.93, 33.49], [-2.44, 0.08, 33.55], [-4.58, 3.88, 33.48], [-8.72, 6.66, 50.84], [-6.66, 2.96, 50.83], [-4.57, 6.72, 50.84], [-6.62, 5.42, 49.08], [-10.82, 5.41, 49.05], [-8.74, 4.17, 47.28], [-4.56, 4.08, 47.3], [-6.66, 0.32, 47.3], [-10.81, 2.75, 43.97], [-8.75, 6.64, 43.95], [-6.66, 2.8, 43.95], [-8.73, 1.52, 42.21], [-6.69, 5.29, 42.14], [-4.61, 4.06, 40.38], [-6.67, 0.17, 40.4], [-8.75, 4.01, 40.4], [-6.68, 2.59, 37.04], [-10.83, 2.7, 37.0], [-8.74, 6.49, 37.05], [-10.79, 5.2, 35.29], [-8.76, 1.39, 35.21], [-6.64, 0.21, 33.35], [-8.67, 3.9, 33.63], [-10.79, 0.05, 33.37]], "largest_force_eV_per_A": 0.016}, "run_times": ["structure search with the learned potential PET-MAD and D3 (176 atoms): 311 s on 16 vCPUs (Intel Xeon).", "r²SCAN+rVV10 potentials and edges of a bulk crystal in our DFT code, 2 runs (8 to 16 atoms): 7 to 8 s each on 16 vCPUs (AMD EPYC).", "HSE06 band edges of a bulk crystal in our DFT code, 2 runs (8 to 16 atoms): 22 to 41 s each on 16 vCPUs (AMD EPYC, Intel Xeon).", "r²SCAN+rVV10 relaxation of a slab in our DFT code, 3 runs (48 to 176 atoms): 89 to 640 s each on 16 vCPUs (AMD EPYC, Intel Xeon).", "r²SCAN+rVV10 single point of a slab in our DFT code, 3 runs (48 to 176 atoms): 93 to 566 s each on 16 vCPUs (Intel Xeon)."]}